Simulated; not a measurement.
{"subject": "Diffusion of C as an interstitial along the coincidence interface of tetragonal WSi2(110) with Ta-terminated WC-type TaN(0001)", "series": ["Interstitials diffusing along the coincidence interface of tetragonal WSi2(110) with Ta-terminated WC-type TaN(0001), in which the moving element changes", "Diffusion of C as an interstitial along interfaces of WSi2 (C11b), in which the liner or cap changes"], "method": "Plane-wave PAW r²SCAN, at a cutoff of 510 eV, with no spin–orbit coupling, zero-point energy, tunnelling or entropy. The periodic cell has 135 sites and one defect, 9.0 Å from its images. Its size is fixed, as are the atoms at its second interface, 13.7 Å away through the WSi2 and 11.0 Å on the other side. The perfect crystal's cell has 81 sites, and meshes that are about as dense. The perfect crystal's lowest form, and another that our calculation of its segregation found, were also relaxed in r²SCAN in a cell of 432 sites, where that method puts the other one lower. That changes its lowest energy by -0.09 eV in r²SCAN, -0.08 eV in PBEsol and -0.11 eV in RPBE, and the segregation energies count from there. The perfect crystal's barriers are still the smaller cell's. A learned potential proposed the defect's forms and the hops between them, some of several atoms at once, from 4.5 Å into the WSi2, where heights are negative, to 1.0 Å beyond the interface. The guest wasn't tried on the sites of the TaN or inside that, where it may lie lower. An optimiser of ours then relaxed on r²SCAN's forces the forms that might be lowest, and the forms and saddles of the lowest routes, aiming at 0.03 eV/Å, on 6 k-points and with a Gaussian smearing of 0.25 eV. Those runs had no spin. Hops in which atoms pass from site to site in a ring round the cell, or that take an antisite about half its width from the rest of the defect, were left out. Each relaxed hop was traced from end to end, in steps that move no atom by more than about 1 Å, so a short one may have no points but its ends and its top. No frequencies were calculated. Each energy is a single point on 34 k-points, with a search for lower electronic states, extrapolated from a smearing of 0.15 eV. There the program solves a few k-points and interpolates to the rest, and the search's trials take a coarser mesh. The other methods are such single points on r²SCAN's deciding structures, on 34 k-points, scaled to their own volume of WSi2: PBEsol (480 eV, lengths × 0.9988) and RPBE (480 eV, lengths × 1.011). Lengths, charges and moments are r²SCAN's. A route is a chain of hops that carries C on without end, at least partly along the named direction, and its migration barrier is its highest point over that defect's lowest form. Each migration barrier counts from the lowest state in its own cell, so where the interface binds the mover it can have a higher one than the crystal and still carry more.", "known_errors": "In random cases without a gap, a second search, twice as hard and on another potential, changed the easiest direction's value by 0.03 eV on average (2% of the mean value), and by over 0.1 eV in 4 of 32, and the other direction's by 0.02 eV on average (1% of the mean value), and by over 0.1 eV in 3 of 32. In tests, mostly of metals' grain boundaries, a new search in a cell of about twice the area changed the easiest direction's value by 0.15 eV on average (8% of the mean value), and by over 0.1 eV in 7 of 12, and the other direction's by 0.13 eV on average (6% of the mean value), and by over 0.1 eV in 3 of 11. One ordered boundary or interface at 0 K isn't a real one, which is more disordered and has many routes. In MoSi2 and WSi2 a defect's energy can converge slowly with the cell's size. So a weak binding's sign may differ at a lower coverage. ", "lab_check": "This sort missed its lab check, of activation energies along wires' interfaces. Differences between liners or caps were off by 0.39 eV, or 128% of their measured size. Real liners and caps are often amorphous, and ours are crystals.", "clean_interface": {"method": "r²SCAN", "surface_cells_of_wire_and_partner": [4, 9], "angle_between_their_shortest_lattice_vectors_deg": 0.2, "wire_strain_percent": 0, "partner_principal_strains_percent": [3.1, 2.3], "wire_thickness_A": 13.7, "partner_thickness_A": 11.0, "wire_atoms_in_a_full_layer": 12, "wire_atoms_added_at_the_interface": 0, "wires_outer_layers": [{"atoms": 12, "spacing_from_the_partners_first_layer_A": 2.37}], "pairs_across_the_interface": {"Si-N": {"shortest_A": 3.71}, "Si-Ta": {"shortest_A": 2.53, "within_3.37_A": {"pairs_per_nm2": 26.8, "mean_A": 2.85}}, "W-N": {"shortest_A": 3.86}, "W-Ta": {"shortest_A": 2.58, "within_3.98_A": {"pairs_per_nm2": 24.0, "mean_A": 3.27}}}, "work_of_separation_J_m2": 4.76, "work_of_parting_one_layer_within_the_wire_J_m2": 4.04, "found_by": "learned potentials' searches over translations and the number of the wire's formula units, with the lowest forms relaxed in r²SCAN. The orientation and termination were chosen, and the interface was kept sharp."}, "in_the_perfect_crystal": [{"defect": "C as an interstitial", "searched": {"PET-MAD": {"starts": 34, "forms": 4, "paths": 92}, "r²SCAN": {"forms": 3, "paths": 1, "further_tops_looked_at": 12}}, "forms": [{"form": "A", "C": {"neighbours_A": {"Si": [1.83, 1.83, 1.95], "W": [2.01, 2.19]}, "next_atom_beyond_those_A": 2.48, "Voronoi_volume_A3": 8.4, "Bader_charge_e": -2.64}, "over_the_lowest_form_eV": {"r²SCAN": 0.0}}, {"form": "B", "C": {"neighbours_A": {"Si": [1.76, 1.76], "W": [1.98]}, "next_atom_beyond_those_A": 2.31, "Voronoi_volume_A3": 9.7, "Bader_charge_e": -2.37}, "over_the_lowest_form_eV": {"r²SCAN": 0.55}}], "main_hops": [{"hop": 1, "between_forms": ["A", "B"], "atoms_that_move_A": [["C", 1.69]], "C_at_the_top": {"neighbours_A": {"Si": [1.74, 1.9], "W": [1.95, 2.14]}, "next_atom_beyond_those_A": 2.66, "Voronoi_volume_A3": 9.6, "Bader_charge_e": -2.12}, "top_over_its_two_ends_eV": {"r²SCAN": [0.88, 0.33]}, "top_over_the_lowest_form_eV": {"r²SCAN": 0.88}}], "lowest_route_in_any_direction": {"hops_in_a_repeat": 4, "repeat_A": 3.21, "highest_hop": 1, "migration_barrier_eV": {"r²SCAN": 0.88, "PBEsol": 0.92, "RPBE": 0.8}}}], "at_the_interface": [{"defect": "C as an interstitial", "searched": {"PET-MAD": {"starts": 211, "forms": 59, "paths": 164}, "r²SCAN": {"forms": 12, "paths": 13, "further_tops_looked_at": 3}}, "forms": [{"form": "A", "C": {"height_A": 0.2, "neighbours_A": {"Si": [1.94], "Ta": [2.04, 2.12, 2.13], "W": [2.1]}, "next_atom_beyond_those_A": 2.67, "Voronoi_volume_A3": 10.1, "Bader_charge_e": -2.02}, "over_the_lowest_form_eV": {"r²SCAN": 0.0}}, {"form": "B", "C": {"height_A": 0.05, "neighbours_A": {"Si": [1.83, 2.26], "Ta": [2.06, 2.13, 2.16], "W": [2.17]}, "next_atom_beyond_those_A": 2.67, "Voronoi_volume_A3": 9.2, "Bader_charge_e": -2.17}, "over_the_lowest_form_eV": {"r²SCAN": 0.44}}, {"form": "C", "C": {"height_A": 0.02, "neighbours_A": {"Si": [1.89, 2.27], "Ta": [2.1, 2.1, 2.14], "W": [2.12]}, "next_atom_beyond_those_A": 2.67, "Voronoi_volume_A3": 9.5, "Bader_charge_e": -2.09}, "over_the_lowest_form_eV": {"r²SCAN": 0.5}}, {"form": "D", "C": {"height_A": 0.1, "neighbours_A": {"Si": [1.79], "Ta": [2.0, 2.14, 2.17], "W": [2.21]}, "next_atom_beyond_those_A": 2.58, "Voronoi_volume_A3": 9.4, "Bader_charge_e": -2.12}, "over_the_lowest_form_eV": {"r²SCAN": 0.51}}, {"form": "E", "C": {"height_A": 0.03, "neighbours_A": {"Si": [1.89, 2.16], "Ta": [2.11, 2.12, 2.12], "W": [2.17]}, "next_atom_beyond_those_A": 2.68, "Voronoi_volume_A3": 9.4, "Bader_charge_e": -2.19}, "over_the_lowest_form_eV": {"r²SCAN": 0.62}}, {"form": "F", "C": {"height_A": 0.25, "neighbours_A": {"Si": [1.92], "Ta": [2.06, 2.06, 2.13], "W": [2.18]}, "next_atom_beyond_those_A": 2.64, "Voronoi_volume_A3": 10.2, "Bader_charge_e": -1.98}, "over_the_lowest_form_eV": {"r²SCAN": 0.97}}, {"form": "G", "C": {"height_A": -0.23, "neighbours_A": {"Si": [1.88, 1.9]}, "next_atom_beyond_those_A": 2.19, "Voronoi_volume_A3": 10.0, "Bader_charge_e": -2.48}, "over_the_lowest_form_eV": {"r²SCAN": 1.17}}, {"form": "H", "C": {"height_A": 0.17, "neighbours_A": {"Si": [1.84], "Ta": [2.04, 2.06, 2.3], "W": [2.2]}, "next_atom_beyond_those_A": 2.54, "Voronoi_volume_A3": 9.8, "Bader_charge_e": -2.16}, "over_the_lowest_form_eV": {"r²SCAN": 1.19}}, {"form": "I", "C": {"height_A": 0.26, "neighbours_A": {"Si": [1.84], "Ta": [2.01, 2.05, 2.23], "W": [2.21]}, "next_atom_beyond_those_A": 2.66, "Voronoi_volume_A3": 9.8, "Bader_charge_e": -2.13}, "over_the_lowest_form_eV": {"r²SCAN": 1.52}}, {"form": "J", "C": {"height_A": -0.21, "neighbours_A": {"Si": [1.8, 1.95]}, "next_atom_beyond_those_A": 2.19, "Voronoi_volume_A3": 9.9, "Bader_charge_e": -2.46}, "atoms_between_sites": ["C", "Si"], "over_the_lowest_form_eV": {"r²SCAN": 2.0}}], "main_hops": [{"hop": 1, "between_forms": ["B", "I"], "atoms_that_move_A": [["C", 1.41]], "C_at_the_top": {"height_A": 0.21, "neighbours_A": {"Si": [1.9], "Ta": [2.02, 2.04], "W": [2.12]}, "next_atom_beyond_those_A": 2.49, "Voronoi_volume_A3": 9.9, "Bader_charge_e": -2.01}, "top_over_its_two_ends_eV": {"r²SCAN": [1.18, 0.1]}, "top_over_the_lowest_form_eV": {"r²SCAN": 1.62}}, {"hop": 2, "between_forms": ["D", "I"], "atoms_that_move_A": [["C", 1.66]], "C_at_the_top": {"height_A": 0.12, "neighbours_A": {"Si": [1.87, 2.22], "Ta": [2.05, 2.07, 2.25], "W": [2.11]}, "next_atom_beyond_those_A": 2.97, "Voronoi_volume_A3": 9.5, "Bader_charge_e": -2.27}, "top_over_its_two_ends_eV": {"r²SCAN": [1.19, 0.18]}, "top_over_the_lowest_form_eV": {"r²SCAN": 1.7}}, {"hop": 3, "between_forms": ["H", "C"], "atoms_that_move_A": [["C", 1.97]], "C_at_the_top": {"height_A": -0.01, "neighbours_A": {"Si": [1.81, 2.09], "Ta": [2.09, 2.12]}, "next_atom_beyond_those_A": 2.44, "Voronoi_volume_A3": 10.2, "Bader_charge_e": -2.25}, "top_over_its_two_ends_eV": {"r²SCAN": [0.83, 1.52]}, "top_over_the_lowest_form_eV": {"r²SCAN": 2.02}}, {"hop": 4, "between_forms": ["I", "J"], "atoms_that_move_A": [["C", 0.77]], "C_at_the_top": {"height_A": -0.2, "neighbours_A": {"Si": [1.81, 1.97]}, "next_atom_beyond_those_A": 2.22, "Voronoi_volume_A3": 10.0, "Bader_charge_e": -2.45}, "top": "A saddle that converged only to 0.24 eV/Å.", "top_over_its_two_ends_eV": {"r²SCAN": [0.5, 0.03]}, "top_over_the_lowest_form_eV": {"r²SCAN": 2.03}}, {"hop": 5, "between_forms": ["J", "E"], "atoms_that_move_A": [["C", 1.67]], "C_at_the_top": {"height_A": -0.12, "neighbours_A": {"Si": [1.78, 2.08], "Ta": [2.05, 2.23], "W": [2.36]}, "next_atom_beyond_those_A": 2.53, "Voronoi_volume_A3": 10.1, "Bader_charge_e": -2.3}, "top_over_its_two_ends_eV": {"r²SCAN": [0.1, 1.47]}, "top_over_the_lowest_form_eV": {"r²SCAN": 2.1}}, {"hop": 6, "between_forms": ["F", "B"], "atoms_that_move_A": [["C", 1.83]], "C_at_the_top": {"height_A": -0.05, "neighbours_A": {"Si": [1.81, 2.21], "Ta": [2.02, 2.13], "W": [2.25]}, "next_atom_beyond_those_A": 2.89, "Voronoi_volume_A3": 10.3, "Bader_charge_e": -2.1}, "top_over_its_two_ends_eV": {"r²SCAN": [1.16, 1.69]}, "top_over_the_lowest_form_eV": {"r²SCAN": 2.14}}, {"hop": 7, "between_forms": ["G", "D"], "atoms_that_move_A": [["C", 2.18]], "C_at_the_top": {"height_A": 0.33, "neighbours_A": {"Si": [1.78], "Ta": [2.0, 2.05, 2.29]}, "next_atom_beyond_those_A": 2.57, "Voronoi_volume_A3": 10.8, "Bader_charge_e": -1.94}, "top_over_its_two_ends_eV": {"r²SCAN": [1.14, 1.8]}, "top_over_the_lowest_form_eV": {"r²SCAN": 2.31}}], "lowest_route_along_[-111]": {"hops_in_a_repeat": 7, "repeat_A": {"[-111]": 9.03, "the normal to [-111]": 0.0}, "highest_hop": 5, "migration_barrier_eV": {"r²SCAN": 2.1, "PBEsol": 1.97, "RPBE": 1.97}}, "lowest_route_along_the_normal_to_[-111]": {"hops_in_a_repeat": 6, "repeat_A": {"[-111]": 4.57, "the normal to [-111]": 7.85}, "highest_hop": 7, "migration_barrier_eV": {"r²SCAN": 2.31, "PBEsol": 2.26, "RPBE": 2.11}}}], "result": {"in the perfect crystal": {"migration_barrier_eV": {"r²SCAN": 0.88, "PBEsol": 0.92, "RPBE": 0.8}}, "along [-111]": {"migration_barrier_eV": {"r²SCAN": 2.1, "PBEsol": 1.97, "RPBE": 1.97}}, "along the normal to [-111]": {"migration_barrier_eV": {"r²SCAN": 2.31, "PBEsol": 2.26, "RPBE": 2.11}}, "segregation_energy_eV_negative_if_bound": {"r²SCAN": -4.47, "PBEsol": -4.2, "RPBE": -4.03}, "easiest_top_over_the_lowest_state_in_the_perfect_crystal_eV": {"r²SCAN": -2.37, "PBEsol": -2.23, "RPBE": -2.06}, "easiest_direction_less_the_perfect_crystal_eV": {"r²SCAN": 1.21, "PBEsol": 1.05, "RPBE": 1.17}, "agreement": "The methods agree on the sign. In r²SCAN, PBEsol and RPBE the migration barrier is higher along the interface. They span 0.16 eV, or 13% of the largest.", "with_the_segregation_energy_counted": {"about": "That difference plus the segregation energy is the change in the activation energy of the flux that this defect carries, while it's dilute and in equilibrium with the perfect crystal. A strongly bound one soon fills its sites, and then gains less. Another defect may carry more.", "easiest_direction_less_the_perfect_crystal_eV": {"r²SCAN": -3.26, "PBEsol": -3.15, "RPBE": -2.86}, "agreement": "The methods agree on the sign. In r²SCAN, PBEsol and RPBE that flux has a lower activation energy along the interface. They span 0.40 eV, or 12% of the largest."}, "log10_rates": {"about": "The common logarithm of (kT/h) exp(−E/kT), per second, with that migration barrier as E. The prefactor is assumed, and entropies and correlation are left out, so it may be off by a few powers of ten. It's for a defect that is already there.", "at_100_C": {"easiest direction": {"r²SCAN": -15.5, "PBEsol": -13.7, "RPBE": -13.7, "spread": 1.8}, "perfect crystal": {"r²SCAN": 1.0, "PBEsol": 0.5, "RPBE": 2.1, "spread": 1.6}}, "at_400_C": {"easiest direction": {"r²SCAN": -2.6, "PBEsol": -1.6, "RPBE": -1.6, "spread": 1.0}, "perfect crystal": {"r²SCAN": 6.6, "PBEsol": 6.3, "RPBE": 7.2, "spread": 0.9}}}}, "structures": {"of": "C as an interstitial, at the interface, relaxed in r²SCAN", "cell_A": [[9.0291, 0.0, 0.0], [4.4596, 7.8509, 0.0], [-0.1231, 0.2119, 24.719]], "interface_at_z_A": 12.36, "symbols": "W Si Si W Si Si W Si Si W Si Si N N N N N N N N N Ta Ta Ta Ta Ta Ta Ta Ta Ta W Si Si W Si Si W Si Si W Si Si W Si Si W Si Si W Si Si W Si Si W Si Si W Si Si W Si Si W Si Si W Si Si W Si Si W Si Si W Si Si W Si Si W Si Si W Si Si W Si Si Ta Ta Ta Ta Ta Ta Ta Ta Ta N N N N N N N N N Ta Ta Ta Ta Ta Ta Ta Ta Ta N N N N N N N N N Ta Ta Ta Ta Ta Ta Ta Ta Ta C", "lowest_form_A": [[1.06, 0.37, 24.56], [3.44, 1.45, 0.03], [10.17, 2.92, 24.44], [5.57, 0.4, 24.54], [7.84, 1.64, 24.46], [5.56, 3.06, 24.4], [3.32, 4.34, 24.53], [5.63, 5.58, 24.29], [12.51, 6.7, 0.02], [7.97, 4.25, 24.55], [10.13, 5.7, 24.45], [7.74, 6.95, 24.43], [7.55, 7.92, 20.69], [5.98, 5.33, 20.61], [4.56, 2.67, 20.68], [4.52, 7.92, 20.72], [3.02, 5.29, 20.72], [1.55, 2.69, 20.7], [10.52, 7.92, 20.73], [9.03, 5.28, 20.68], [7.56, 2.7, 20.68], [9.04, 6.99, 22.15], [7.42, 4.5, 22.04], [6.11, 1.78, 22.13], [6.05, 7.07, 22.1], [4.52, 4.4, 22.07], [3.1, 1.82, 22.22], [12.05, 7.01, 22.23], [10.51, 4.35, 22.18], [9.1, 1.89, 22.15], [6.83, 6.07, 2.06], [9.07, 7.39, 2.06], [2.32, 0.83, 2.12], [11.33, 6.08, 2.09], [4.58, 7.39, 2.12], [6.85, 0.85, 2.06], [4.61, 2.17, 2.07], [6.86, 3.47, 2.02], [4.59, 4.77, 2.04], [9.11, 2.14, 2.08], [2.33, 3.47, 2.06], [9.1, 4.77, 2.05], [7.97, 4.14, 4.34], [10.22, 5.45, 4.36], [7.94, 6.74, 4.32], [3.45, 4.14, 4.33], [5.71, 5.45, 4.33], [12.45, 6.75, 4.35], [5.73, 0.22, 4.34], [7.99, 1.53, 4.33], [5.72, 2.83, 4.34], [1.22, 0.21, 4.35], [3.48, 1.53, 4.34], [10.22, 2.82, 4.33], [9.11, 2.19, 6.61], [2.33, 3.5, 6.59], [9.08, 4.8, 6.62], [4.6, 2.19, 6.6], [6.86, 3.51, 6.61], [4.56, 4.8, 6.6], [11.34, 6.12, 6.61], [4.56, 7.44, 6.61], [6.86, 0.88, 6.61], [6.82, 6.12, 6.59], [9.09, 7.44, 6.61], [2.33, 0.88, 6.62], [1.22, 0.26, 8.86], [3.46, 1.56, 8.87], [10.22, 2.88, 8.9], [5.75, 0.25, 8.9], [7.99, 1.57, 8.92], [5.72, 2.87, 8.86], [3.44, 4.17, 8.85], [5.71, 5.5, 8.83], [12.46, 6.8, 8.9], [7.96, 4.18, 8.86], [10.21, 5.48, 8.91], [7.92, 6.78, 8.84], [6.78, 6.14, 11.09], [9.01, 7.48, 11.01], [2.24, 0.84, 11.18], [11.36, 6.12, 11.13], [4.55, 7.48, 11.43], [6.98, 0.85, 11.22], [4.58, 2.27, 11.05], [6.76, 3.55, 11.2], [4.57, 4.9, 10.92], [9.1, 2.36, 11.14], [2.41, 3.54, 11.23], [9.04, 4.93, 11.28], [9.08, 6.84, 13.49], [7.61, 4.39, 13.55], [6.09, 1.91, 13.5], [6.07, 7.05, 13.59], [4.51, 4.47, 13.44], [2.99, 1.92, 13.49], [11.99, 7.03, 13.62], [10.48, 4.39, 13.54], [9.07, 1.65, 13.66], [7.51, 7.88, 15.01], [6.03, 5.28, 14.96], [4.54, 2.67, 14.95], [4.51, 7.85, 15.07], [3.01, 5.28, 14.98], [1.5, 2.65, 15.04], [10.53, 7.87, 15.02], [9.05, 5.23, 15.07], [7.58, 2.64, 15.03], [9.02, 7.02, 16.4], [7.54, 4.39, 16.41], [6.06, 1.78, 16.4], [6.02, 7.02, 16.43], [4.53, 4.4, 16.38], [3.04, 1.78, 16.4], [12.03, 7.02, 16.44], [10.55, 4.39, 16.42], [9.06, 1.78, 16.46], [7.53, 7.91, 17.84], [6.02, 5.28, 17.82], [4.54, 2.66, 17.83], [4.5, 7.9, 17.87], [3.02, 5.28, 17.85], [1.54, 2.66, 17.87], [10.52, 7.9, 17.85], [9.04, 5.28, 17.85], [7.55, 2.66, 17.85], [9.03, 7.03, 19.28], [7.53, 4.42, 19.25], [6.06, 1.8, 19.27], [6.01, 7.04, 19.26], [4.53, 4.42, 19.24], [3.05, 1.8, 19.29], [12.04, 7.04, 19.31], [10.55, 4.42, 19.29], [9.06, 1.8, 19.3], [4.53, 0.8, 12.56]], "top_of_the_easiest_route_A": [[1.06, 0.37, 24.56], [3.44, 1.45, 0.03], [10.17, 2.92, 24.44], [5.57, 0.4, 24.54], [7.84, 1.64, 24.46], [5.56, 3.06, 24.4], [3.32, 4.34, 24.53], [5.63, 5.58, 24.29], [12.51, 6.7, 0.02], [7.97, 4.25, 24.55], [10.13, 5.7, 24.45], [7.74, 6.95, 24.43], [7.55, 7.92, 20.69], [5.98, 5.33, 20.61], [4.56, 2.67, 20.68], [4.52, 7.92, 20.72], [3.02, 5.29, 20.72], [1.55, 2.69, 20.7], [10.52, 7.92, 20.73], [9.03, 5.28, 20.68], [7.56, 2.7, 20.68], [9.04, 6.99, 22.15], [7.42, 4.5, 22.04], [6.11, 1.78, 22.13], [6.05, 7.07, 22.1], [4.52, 4.4, 22.07], [3.1, 1.82, 22.22], [12.05, 7.01, 22.23], [10.51, 4.35, 22.18], [9.1, 1.89, 22.15], [6.82, 6.09, 2.06], [9.06, 7.41, 2.06], [2.31, 0.85, 2.12], [11.32, 6.1, 2.09], [4.56, 7.42, 2.12], [6.84, 0.87, 2.05], [4.59, 2.19, 2.07], [6.85, 3.49, 2.02], [4.58, 4.79, 2.04], [9.1, 2.17, 2.08], [2.32, 3.49, 2.05], [9.08, 4.79, 2.04], [7.94, 4.18, 4.33], [10.2, 5.49, 4.35], [7.91, 6.78, 4.31], [3.43, 4.18, 4.33], [5.69, 5.48, 4.32], [12.42, 6.79, 4.34], [5.71, 0.26, 4.33], [7.97, 1.57, 4.32], [5.69, 2.87, 4.33], [1.2, 0.25, 4.35], [3.46, 1.57, 4.34], [10.2, 2.87, 4.32], [9.08, 2.25, 6.58], [2.3, 3.57, 6.59], [9.05, 4.86, 6.6], [4.56, 2.25, 6.6], [6.82, 3.57, 6.59], [4.53, 4.86, 6.59], [11.3, 6.18, 6.6], [4.53, 7.49, 6.61], [6.82, 0.94, 6.58], [6.78, 6.18, 6.59], [9.04, 7.48, 6.57], [2.29, 0.94, 6.61], [1.17, 0.33, 8.88], [3.4, 1.63, 8.86], [10.18, 2.95, 8.89], [5.69, 0.32, 8.82], [7.99, 1.65, 8.82], [5.65, 2.97, 8.83], [3.39, 4.26, 8.87], [5.67, 5.58, 8.84], [12.41, 6.88, 8.92], [7.93, 4.26, 8.83], [10.17, 5.56, 8.9], [7.9, 6.85, 8.84], [6.8, 6.19, 11.08], [8.99, 7.59, 11.01], [2.25, 0.9, 11.22], [11.3, 6.24, 11.17], [4.57, 7.53, 11.46], [6.7, 1.28, 10.83], [4.49, 2.31, 11.04], [6.71, 3.66, 11.2], [4.53, 4.98, 10.99], [9.01, 2.41, 11.11], [2.34, 3.59, 11.19], [9.02, 4.97, 11.25], [9.03, 6.92, 13.52], [7.63, 4.34, 13.53], [6.06, 1.73, 13.49], [6.1, 7.0, 13.59], [4.53, 4.38, 13.49], [3.08, 1.8, 13.55], [12.09, 6.93, 13.76], [10.48, 4.37, 13.52], [9.15, 1.6, 13.61], [7.56, 7.87, 15.02], [6.05, 5.23, 14.98], [4.57, 2.61, 14.97], [4.53, 7.82, 15.09], [3.03, 5.18, 15.03], [1.54, 2.62, 15.0], [10.55, 7.85, 15.02], [9.06, 5.24, 15.0], [7.57, 2.59, 14.98], [9.04, 7.0, 16.42], [7.55, 4.37, 16.39], [6.08, 1.76, 16.4], [6.04, 6.99, 16.43], [4.55, 4.36, 16.4], [3.06, 1.76, 16.42], [12.05, 6.98, 16.49], [10.56, 4.36, 16.42], [9.08, 1.76, 16.44], [7.54, 7.89, 17.85], [6.04, 5.26, 17.83], [4.55, 2.64, 17.84], [4.52, 7.88, 17.88], [3.02, 5.25, 17.86], [1.55, 2.64, 17.86], [10.53, 7.88, 17.86], [9.05, 5.26, 17.84], [7.56, 2.64, 17.84], [9.04, 7.02, 19.28], [7.54, 4.41, 19.24], [6.07, 1.79, 19.27], [6.02, 7.03, 19.27], [4.53, 4.41, 19.25], [3.06, 1.79, 19.29], [12.04, 7.03, 19.32], [10.55, 4.41, 19.29], [9.07, 1.79, 19.3], [11.83, 8.28, 12.24]]}, "run_times": ["search for forms and paths on the learned potential PET-MAD (136 atoms): 2,830 s on 16 vCPUs (AMD EPYC).", "r²SCAN relaxations of forms, paths and saddles in the DFT code, 39 runs (82 to 136 atoms): 54 to 5,452 s each on 8 vCPUs (AMD EPYC, AMD EPYC 9755, Intel Xeon).", "search for forms and paths on the learned potential PET-MAD, 17 runs (82 to 136 atoms): 4 to 543 s each on 8 vCPUs (AMD EPYC, Intel Xeon).", "r²SCAN single point, with a search for lower electronic states, in the DFT code, 20 runs (136 to 433 atoms): 42 to 61 s each on one H100.", "PBEsol stresses of the perfect crystal, for its lattice, in the DFT code (3 atoms): 22 s on 16 vCPUs (AMD EPYC).", "PBEsol single point, with a search for lower electronic states, in the DFT code, 6 runs (136 to 433 atoms): 24 to 37 s each on one H100.", "RPBE stresses of the perfect crystal, for its lattice, in the DFT code (3 atoms): 25 s on 16 vCPUs (AMD EPYC).", "RPBE single point, with a search for lower electronic states, in the DFT code, 6 runs (136 to 433 atoms): 24 to 35 s each on one H100.", "r²SCAN single point, with a search for lower electronic states, in the DFT code (135 atoms): 44 s on one H200.", "PBEsol single point, with a search for lower electronic states, in the DFT code (135 atoms): 30 s on one H200.", "RPBE single point, with a search for lower electronic states, in the DFT code (135 atoms): 28 s on one H200.", "r²SCAN single point, with a search for lower electronic states, in the DFT code, 6 runs (81 to 82 atoms): 336 to 612 s each on 8 vCPUs (AMD EPYC, AMD EPYC 9755, Intel Xeon).", "PBEsol single point, with a search for lower electronic states, in the DFT code, 5 runs (81 to 82 atoms): 93 to 192 s each on 8 vCPUs (AMD EPYC).", "RPBE single point, with a search for lower electronic states, in the DFT code, 5 runs (81 to 82 atoms): 153 to 337 s each on 8 vCPUs (AMD EPYC, Intel Xeon).", "r²SCAN relaxation (82 atoms): 100 s on 8 vCPUs (Intel Xeon).", "r²SCAN relaxation, 2 runs (433 atoms): 15 to 18 s each on one H100."]}